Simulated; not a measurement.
{"material": "P4/mmm TiAlN₂(001) [rock salt (100)] on I-42d CdSnP₂(100)", "family": "metals on semiconductors and insulators", "design": {"substrate": "CdSnP2", "film": "TiAlN2", "fit": 1}, "method": "One abrupt interface between two stoichiometric slabs in vacuum, at 0 K, with the film strained to the substrate. Indices are on the axes of each space group's standard setting. Each crystal was relaxed beforehand in r²SCAN+rVV10 in VASP. The learned potential PET-MAD ranked its faces and endings, and with D3 chose the arrangement, and but for magnetic metals and some other magnets set the film's thinning and inner displacements and each slab's far face, which DFT holds as they are. r²SCAN+rVV10 in our DFT code (PAW, 480 eV, dipole correction) relaxed up to 6 Å on each side of the interface, and the same atoms of each slab alone, for up to three pairs of endings. The values are those of the pair with the highest work of separation less the cost of its two cuts, which is the potential's less what the bare slabs gain in DFT. Band edges are those of the unstrained bulk crystals in HSE06, plus any spin–orbit shift from r²SCAN in VASP, lined up by the atoms' potentials in each slab's middle, and followed to the interface along any field there.", "check_against_measurements": {"summary": "The barriers were compared with published measurements on 249 pairs, whatever face was measured and with a pair's two barriers related by its measured gap, and were 0.45 eV off for electrons and 0.53 for holes (root mean square), with the largest misses on wide gaps. Their differences between two substrates under one metal beat predicting none, though for electrons only narrowly without the gaps of over 5 eV, but those between two metals on one substrate didn't: they were 0.44 eV off against 0.38, though 70% of those measured at 0.2 eV or more had the right sign. The works were compared with those of 62 pairs, mostly from liquid drops on ceramics or glass and then raised by 28% (the median by which the solid metals' calculated surface energies exceed their liquids' measured surface tensions), and were 0.76 J/m² too high on average, most of all on nitrides, SiC and diamond, and their differences were worse than predicting none (1.04 against 0.54 J/m²). The dipole is unchecked. Where two metals' barriers were calculated to differ by 0.65 eV or more, the measured difference was typically a third of that, so a ranking of metals is the calculation's, and may not hold in real contacts. The 25 electron barriers that were calculated at 0.6 eV or less, with 1.5 eV or more for holes, were 0.5 eV too low on average. About a fifth of the library was added after this comparison: most of its magnets, ordered alloys and semimetals, every crystal of over 24 atoms, and those with Pr, Nd or a noble gas. Eleven electron barriers with those metals, seven of them Cr's, were then 0.77 eV off, or 0.43 without Cr on BN, which was 2.2 eV too low. Three more were stopped unfinished.", "properties": {"electron barrier": {"bar": "missed, with an error in a change of substrate of 0.63 eV, against a bar of 0.40 and 1.31 for predicting no change", "least_change_taken_as_resolved": "0.65 eV"}, "hole barrier": {"bar": "missed, with an error in a change of substrate of 0.80 eV, against a bar of 0.40 and 1.71 for predicting no change", "least_change_taken_as_resolved": "0.8 eV"}}, "failed": {"a barrier's change between two metals on one substrate": "an error of 0.44 eV, against a bar of 0.40 and 0.38 for predicting no change", "work of separation": "an error in a change of 1.04 J/m², against a bar of 0.45 and 0.54 for predicting no change"}}, "warnings": ["Under this face, TiAlN₂'s ordered cell has planes with unlike shares of Al and Ti, where a random alloy's are alike. So its bare levels and the values belong to this ordering and ending, and needn't be the alloy's.", "TiAlN₂ is a small ordered cell, which stands for a crystal whose mixed atoms are usually disordered.", "Nothing tests how far the two crystals would react in time, or whether this interface could be grown. Other faces, endings or oxygen contents can give very different values."], "caution": "Some of these results are doubtful; see the notes after them.", "substrate": {"formula": "CdSnP2", "space_group": "I-42d", "lattice_lengths_A": [5.911, 5.911, 11.564], "face": "(100)", "cells_in_the_ending": 1, "outer_planes_before_relaxing": "P₂, Cd₂Sn₂ at 1.5 Å, P₄ at 3.0 Å (the cut goes through a plane of P₄, and leaves it partly filled, with P₂)", "on_the_relaxed_bare_face": "each element's outermost atom lies at a depth of 0.0 Å for P, 1.5 Å for Sn and 1.7 Å for Cd", "hse06_gap_eV": 1.2, "r2scan_rvv10_gap_without_spin_orbit_coupling_eV": 0.82, "spin_orbit_coupling_included": true, "bare_ionisation_energy_eV": 5.47, "bare_electron_affinity_eV": 4.27}, "film": {"formula": "TiAlN2", "space_group": "P4/mmm", "lattice_lengths_A": [2.923, 2.923, 4.207], "face": "(001)", "cells_in_the_ending": 1, "outer_planes_before_relaxing": "TiN, AlN at 2.1 Å", "on_the_relaxed_bare_face": "each element's outermost atom lies at a depth of 0.0 Å for N, 0.0 Å for Ti and 2.1 Å for Al", "note": "The lattice lengths are the unstrained crystal's, and the bare levels the strained film's.", "bare_work_function_eV": 1.68}, "fit": "8 cells of TiAlN₂(001) on 1 of CdSnP₂(100), with [100] along [010], in 68.4 Å² and 160 atoms; the film is strained by +1.1% and −1.1% in the plane and +0.3% along its normal", "values": {"electron_barrier_eV": 0.58, "hole_barrier_eV": 0.62, "work_of_separation_J_per_m2": 1.23, "shortest_distance_across_A": 2.37, "interface_dipole_eV": -3.17}, "standard_errors": {}, "definitions": {"electron_barrier_eV": "The substrate's conduction edge less the Fermi level.", "hole_barrier_eV": "The Fermi level less the substrate's valence edge.", "work_of_separation_J_per_m2": "The energy to part the interface into two relaxed slabs, with the film still strained.", "shortest_distance_across_A": "The shortest distance between an atom of the substrate and one of the film.", "interface_dipole_eV": "How far joining raises the film's levels against the substrate's, from where a common vacuum level puts them."}, "search": ["the learned potential PET-MAD, with D3's dispersion, relaxed 32 placings of 2 pairs of endings, and has a work of separation of 1.07 J/m² for this one", "CdSnP₂ ends, before relaxing and in one cell of its face, in P₂, Cd₂Sn₂ at 1.5 Å, P₄ at 3.0 Å (the cut goes through a plane of P₄, and leaves it partly filled, with P₂)", "TiAlN₂ ends, before relaxing and in one cell of its face, in TiN, AlN at 2.1 Å", "TiAlN₂'s indices are on its ordered cell's axes, and its (001) is the (100) face of its parent rock salt"], "other_endings": ["in the same DFT with TiAlN₂ ending in AlN, TiN at 2.1 Å, which ranks 0.45 J/m² behind: electron barrier 0.47 eV, hole barrier 0.73 eV, dipole −2.11 eV and work of separation 0.78 J/m², with a bare work function of 2.63 eV for TiAlN₂ and Al–P nearest across (its joined cell's furthest atom, of Cd, moved 0.87 Å)"], "bonding": "shortest distance across 2.37 Å (Ti–P, the film's atom first); contacts within 1.17 times their covalent radii and 0.7 Å of both atoms' shortest: Ti–P 5.9 per nm² at 2.37–3.03 Å, Ti–Cd 1.5 per nm² at 3.05 Å, Ti–Sn 1.5 per nm² at 3.14 Å", "structure": {"cell_A": [[5.911, 0.0, 0.0], [0.0, 11.564, 0.0], [0.0, 0.0, 50.4]], "symbols": "P P Cd Cd Sn Sn P P P P Cd Cd Sn Sn P P P P Cd Cd Sn Sn P P P P Cd Cd Sn Sn P P P P Cd Cd Sn Sn P P P P Cd Cd Sn Sn P P P P Cd Cd Sn Sn P P P P Cd Cd Sn Sn P P Al N Ti N Al N Ti N Al N Ti N Al N Ti N Al N Ti N Al N Ti N Al N Ti N Al N Ti N Al N Ti N Al N Ti N Al N Ti N Al N Ti N Al N Ti N Al N Ti N Al N Ti N Al N Ti N Al N Ti N Al N Ti N Al N Ti N Al N Ti N Al N Ti N Al N Ti N Al N Ti N Al N Ti N", "substrate_atoms": 64, "positions_from_the_learned_potential_A": [[3.88, 8.16, 7.27], [2.32, 9.69, 7.35], [5.4, 2.18, 9.14], [3.31, 6.33, 8.95], [0.06, 8.89, 8.74], [3.44, 0.09, 8.73], [4.55, 10.14, 10.4], [1.64, 1.32, 10.14], [1.31, 7.21, 10.19], [4.41, 4.33, 10.16], [2.92, 8.65, 11.67], [0.1, 0.06, 11.77], [2.9, 2.88, 11.66], [5.89, 5.75, 11.7], [1.48, 4.34, 13.13], [4.48, 7.23, 13.17], [4.39, 1.45, 13.17], [1.48, 10.12, 13.22], [0.0, 2.89, 14.65], [2.96, 5.78, 14.65], [0.0, 8.67, 14.65], [2.96, 0.0, 14.65], [4.43, 10.12, 16.08], [1.52, 1.45, 16.13], [1.43, 7.23, 16.13], [4.43, 4.34, 16.18], [2.96, 8.67, 17.61], [0.0, 0.0, 17.61], [2.96, 2.89, 17.61], [0.0, 5.78, 17.61], [1.48, 4.34, 19.04], [4.48, 7.23, 19.09], [4.39, 1.45, 19.09], [1.48, 10.12, 19.13], [0.0, 2.89, 20.56], [2.96, 5.78, 20.56], [0.0, 8.67, 20.56], [2.96, 0.0, 20.56], [4.43, 10.12, 21.99], [1.52, 1.45, 22.04], [1.43, 7.23, 22.04], [4.43, 4.34, 22.09], [2.96, 8.67, 23.52], [0.0, 0.0, 23.52], [2.96, 2.89, 23.52], [0.0, 5.78, 23.52], [1.48, 4.34, 24.95], [4.48, 7.23, 25.0], [4.39, 1.45, 25.0], [1.48, 10.12, 25.04], [0.01, 2.89, 26.47], [2.84, 5.89, 26.48], [0.01, 8.63, 26.51], [3.06, 11.47, 26.45], [4.39, 9.99, 28.04], [1.56, 1.33, 27.81], [1.37, 7.24, 28.11], [4.46, 4.49, 27.83], [2.3, 9.23, 29.54], [0.24, 11.35, 29.34], [3.03, 2.88, 29.09], [5.56, 5.99, 29.58], [1.37, 4.24, 30.41], [4.84, 1.75, 30.37], [3.55, 10.83, 43.05], [5.02, 9.39, 43.13], [5.02, 9.38, 40.97], [3.54, 10.83, 40.97], [3.55, 10.83, 38.89], [5.02, 9.38, 38.89], [5.02, 9.38, 36.8], [3.54, 10.82, 36.82], [3.55, 10.84, 34.71], [5.02, 9.38, 34.71], [5.01, 9.39, 32.67], [3.54, 10.83, 32.71], [3.55, 7.94, 43.05], [5.02, 6.49, 43.13], [5.02, 6.49, 40.97], [3.54, 7.94, 40.97], [3.55, 7.94, 38.89], [5.02, 6.49, 38.89], [5.02, 6.5, 36.8], [3.54, 7.94, 36.82], [3.54, 7.93, 34.69], [5.01, 6.52, 34.74], [5.02, 6.48, 32.61], [3.54, 7.93, 32.65], [3.55, 5.05, 43.05], [5.02, 3.6, 43.13], [5.02, 3.6, 40.97], [3.54, 5.05, 40.97], [3.55, 5.05, 38.89], [5.02, 3.6, 38.89], [5.02, 3.61, 36.81], [3.55, 5.05, 36.83], [3.58, 5.03, 34.69], [5.02, 3.6, 34.77], [5.11, 3.55, 32.37], [3.59, 5.03, 32.73], [3.55, 2.16, 43.05], [5.02, 0.71, 43.13], [5.02, 0.71, 40.97], [3.54, 2.16, 40.97], [3.55, 2.16, 38.89], [5.02, 0.71, 38.89], [5.02, 0.71, 36.81], [3.54, 2.16, 36.84], [3.57, 2.19, 34.74], [5.01, 0.71, 34.76], [5.0, 0.72, 32.55], [3.51, 2.19, 32.83], [0.59, 10.83, 43.05], [2.06, 9.39, 43.13], [2.07, 9.38, 40.97], [0.59, 10.83, 40.97], [0.59, 10.83, 38.89], [2.07, 9.38, 38.89], [2.06, 9.38, 36.8], [0.59, 10.82, 36.82], [0.57, 10.84, 34.71], [2.06, 9.38, 34.71], [2.05, 9.39, 32.61], [0.58, 10.84, 32.7], [0.59, 7.94, 43.05], [2.06, 6.49, 43.13], [2.07, 6.49, 40.97], [0.59, 7.94, 40.97], [0.59, 7.94, 38.89], [2.07, 6.49, 38.89], [2.07, 6.5, 36.8], [0.59, 7.94, 36.81], [0.6, 7.93, 34.69], [2.08, 6.51, 34.71], [2.06, 6.47, 32.62], [0.59, 7.93, 32.66], [0.59, 5.05, 43.05], [2.06, 3.6, 43.13], [2.07, 3.6, 40.97], [0.59, 5.05, 40.97], [0.59, 5.05, 38.89], [2.07, 3.6, 38.89], [2.07, 3.61, 36.81], [0.59, 5.06, 36.83], [0.57, 5.03, 34.75], [2.07, 3.63, 34.78], [2.09, 3.61, 32.62], [0.56, 5.07, 32.85], [0.59, 2.16, 43.05], [2.06, 0.71, 43.13], [2.07, 0.71, 40.97], [0.59, 2.16, 40.97], [0.59, 2.16, 38.89], [2.07, 0.71, 38.89], [2.07, 0.7, 36.8], [0.59, 2.16, 36.83], [0.56, 2.18, 34.74], [2.06, 0.69, 34.75], [2.07, 0.71, 32.72], [0.63, 2.15, 32.82]], "relaxed_positions_A": [[3.88, 8.16, 7.27], [2.32, 9.69, 7.35], [5.4, 2.18, 9.14], [3.31, 6.33, 8.95], [0.06, 8.89, 8.74], [3.44, 0.09, 8.73], [4.55, 10.14, 10.4], [1.64, 1.32, 10.14], [1.31, 7.21, 10.19], [4.41, 4.33, 10.16], [2.92, 8.65, 11.67], [0.1, 0.06, 11.77], [2.9, 2.88, 11.66], [5.89, 5.75, 11.7], [1.48, 4.34, 13.13], [4.48, 7.23, 13.17], [4.39, 1.45, 13.17], [1.48, 10.12, 13.22], [0.0, 2.89, 14.65], [2.96, 5.78, 14.65], [0.0, 8.67, 14.65], [2.96, 0.0, 14.65], [4.43, 10.12, 16.08], [1.52, 1.45, 16.13], [1.43, 7.23, 16.13], [4.43, 4.34, 16.18], [2.96, 8.67, 17.61], [0.0, 0.0, 17.61], [2.96, 2.89, 17.61], [0.0, 5.78, 17.61], [1.48, 4.34, 19.04], [4.48, 7.23, 19.09], [4.39, 1.45, 19.09], [1.48, 10.12, 19.13], [0.0, 2.89, 20.56], [2.96, 5.78, 20.56], [0.0, 8.67, 20.56], [2.96, 0.0, 20.56], [4.43, 10.12, 21.99], [1.52, 1.45, 22.04], [1.43, 7.23, 22.04], [4.43, 4.34, 22.09], [2.96, 8.67, 23.52], [0.0, 0.0, 23.52], [2.96, 2.89, 23.52], [0.0, 5.78, 23.52], [1.48, 4.34, 24.95], [4.48, 7.23, 25.0], [4.39, 1.45, 25.0], [1.48, 10.12, 25.04], [0.0, 2.9, 26.45], [2.84, 5.9, 26.48], [0.0, 8.64, 26.5], [3.05, 11.47, 26.44], [4.37, 9.99, 28.03], [1.56, 1.35, 27.79], [1.35, 7.25, 28.1], [4.46, 4.49, 27.81], [2.21, 9.26, 29.56], [0.21, 11.39, 29.32], [3.01, 2.91, 29.07], [5.55, 5.98, 29.58], [1.37, 4.27, 30.43], [4.8, 1.77, 30.4], [3.54, 10.85, 43.13], [5.01, 9.4, 43.21], [5.01, 9.4, 41.06], [3.54, 10.84, 41.05], [3.54, 10.84, 38.97], [5.01, 9.4, 38.97], [5.01, 9.4, 36.85], [3.53, 10.84, 36.89], [3.54, 10.86, 34.75], [5.01, 9.39, 34.76], [5.01, 9.39, 32.71], [3.54, 10.85, 32.75], [3.54, 7.96, 43.13], [5.01, 6.51, 43.21], [5.01, 6.51, 41.06], [3.54, 7.95, 41.05], [3.54, 7.95, 38.97], [5.01, 6.51, 38.97], [5.01, 6.52, 36.86], [3.53, 7.96, 36.89], [3.53, 7.94, 34.73], [5.01, 6.53, 34.79], [5.02, 6.49, 32.63], [3.53, 7.94, 32.68], [3.54, 5.07, 43.13], [5.01, 3.62, 43.21], [5.01, 3.62, 41.06], [3.54, 5.06, 41.05], [3.54, 5.06, 38.97], [5.01, 3.62, 38.97], [5.01, 3.62, 36.89], [3.54, 5.07, 36.9], [3.57, 5.03, 34.74], [5.02, 3.61, 34.83], [5.1, 3.56, 32.41], [3.59, 5.03, 32.78], [3.54, 2.17, 43.13], [5.01, 0.73, 43.21], [5.01, 0.73, 41.06], [3.54, 2.17, 41.05], [3.54, 2.17, 38.97], [5.01, 0.73, 38.97], [5.01, 0.72, 36.88], [3.54, 2.17, 36.9], [3.56, 2.21, 34.78], [5.0, 0.72, 34.81], [4.99, 0.75, 32.53], [3.5, 2.21, 32.88], [0.58, 10.85, 43.13], [2.05, 9.4, 43.21], [2.06, 9.4, 41.06], [0.58, 10.84, 41.05], [0.58, 10.84, 38.97], [2.06, 9.4, 38.97], [2.06, 9.39, 36.85], [0.58, 10.84, 36.89], [0.57, 10.86, 34.75], [2.06, 9.39, 34.77], [2.04, 9.41, 32.59], [0.57, 10.86, 32.76], [0.58, 7.96, 43.13], [2.05, 6.51, 43.21], [2.06, 6.51, 41.06], [0.58, 7.95, 41.05], [0.58, 7.95, 38.97], [2.06, 6.51, 38.97], [2.07, 6.52, 36.86], [0.58, 7.95, 36.88], [0.59, 7.94, 34.74], [2.07, 6.52, 34.76], [2.06, 6.47, 32.66], [0.58, 7.95, 32.71], [0.58, 5.07, 43.13], [2.05, 3.62, 43.21], [2.06, 3.62, 41.06], [0.58, 5.06, 41.05], [0.58, 5.06, 38.97], [2.06, 3.62, 38.97], [2.06, 3.62, 36.88], [0.58, 5.07, 36.89], [0.56, 5.03, 34.79], [2.06, 3.64, 34.84], [2.07, 3.63, 32.61], [0.55, 5.07, 32.89], [0.58, 2.17, 43.13], [2.05, 0.73, 43.21], [2.06, 0.73, 41.06], [0.58, 2.17, 41.05], [0.58, 2.17, 38.97], [2.06, 0.73, 38.97], [2.06, 0.71, 36.87], [0.58, 2.17, 36.9], [0.55, 2.19, 34.78], [2.05, 0.7, 34.8], [2.07, 0.73, 32.75], [0.61, 2.16, 32.86]], "largest_force_eV_per_A": 0.023}, "notes_on_the_results": {"known_limit": "Against measurements of liquid metals on crystals with a gap, this method's works of separation did worse than predicting no change. They are those of ideal, clean faces, and can be many times the measured ones, above all on diamond, SiC and nitrides. Our DFT code often warns that a k-mesh, which is shifted off Γ, lacks the crystal's symmetry. For 107 bulk crystals with that warning, the HSE06 gaps were within 0.1 eV of VASP's. Its effect on the slabs is untested. ", "warnings": ["CdSnP₂'s bare levels, and so the dipole, are those of its partly filled plane, and may be far from a real surface's. So may the line-up, where the crystals hardly bond."]}, "run_times": ["structure search with the learned potential PET-MAD and D3 (160 atoms): 262 s on 16 vCPUs (AMD EPYC).", "r²SCAN+rVV10 potentials and edges of a bulk crystal in our DFT code (8 atoms): 12 s on 16 vCPUs (AMD EPYC).", "HSE06 band edges of a bulk crystal in our DFT code (8 atoms): 9 s on 16 vCPUs (AMD EPYC).", "r²SCAN+rVV10 relaxation of a slab in our DFT code, 5 runs (64 to 160 atoms): 63 to 875 s each on 16 vCPUs (Intel Xeon).", "r²SCAN+rVV10 single point of a slab in our DFT code, 2 runs (160 atoms): 207 to 213 s each on 60 vCPUs (AMD EPYC, Intel Xeon).", "r²SCAN+rVV10 single point of a slab in our DFT code, 3 runs (64 to 96 atoms): 67 to 143 s each on 16 vCPUs (Intel Xeon)."]}